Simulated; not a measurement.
{"material": "Fd-3m Bi₂Ir₂O₇(100) on I4/mmm Ba₂ZrS₄(001)", "family": "metals on semiconductors and insulators", "design": {"substrate": "Ba2ZrS4", "film": "Bi2Ir2O7", "fit": 1}, "method": "One abrupt interface between two stoichiometric slabs in vacuum, at 0 K, with the film strained to the substrate. Indices are on the axes of each space group's standard setting. Each crystal was relaxed beforehand in r²SCAN+rVV10 in VASP. The learned potential PET-MAD ranked its faces and endings, and with D3 chose the arrangement, and but for magnetic metals and some other magnets set the film's thinning and inner displacements and each slab's far face, which DFT holds as they are. r²SCAN+rVV10 in our DFT code (PAW, 480 eV, dipole correction) relaxed up to 6 Å on each side of the interface, and the same atoms of each slab alone, for up to three pairs of endings. The values are those of the pair with the highest work of separation less the cost of its two cuts, which is the potential's less what the bare slabs gain in DFT. Band edges are those of the unstrained bulk crystals in HSE06, plus any spin–orbit shift from r²SCAN in VASP, lined up by the atoms' potentials in each slab's middle, and followed to the interface along any field there.", "check_against_measurements": {"summary": "The barriers were compared with published measurements on 249 pairs, whatever face was measured and with a pair's two barriers related by its measured gap, and were 0.45 eV off for electrons and 0.53 for holes (root mean square), with the largest misses on wide gaps. Their differences between two substrates under one metal beat predicting none, though for electrons only narrowly without the gaps of over 5 eV, but those between two metals on one substrate didn't: they were 0.44 eV off against 0.38, though 70% of those measured at 0.2 eV or more had the right sign. The works were compared with those of 62 pairs, mostly from liquid drops on ceramics or glass and then raised by 28% (the median by which the solid metals' calculated surface energies exceed their liquids' measured surface tensions), and were 0.76 J/m² too high on average, most of all on nitrides, SiC and diamond, and their differences were worse than predicting none (1.04 against 0.54 J/m²). The dipole is unchecked. Where two metals' barriers were calculated to differ by 0.65 eV or more, the measured difference was typically a third of that, so a ranking of metals is the calculation's, and may not hold in real contacts. The 25 electron barriers that were calculated at 0.6 eV or less, with 1.5 eV or more for holes, were 0.5 eV too low on average. About a fifth of the library was added after this comparison: most of its magnets, ordered alloys and semimetals, every crystal of over 24 atoms, and those with Pr, Nd or a noble gas. Eleven electron barriers with those metals, seven of them Cr's, were then 0.77 eV off, or 0.43 without Cr on BN, which was 2.2 eV too low. Three more were stopped unfinished.", "properties": {"electron barrier": {"bar": "missed, with an error in a change of substrate of 0.63 eV, against a bar of 0.40 and 1.31 for predicting no change", "least_change_taken_as_resolved": "0.65 eV"}, "hole barrier": {"bar": "missed, with an error in a change of substrate of 0.80 eV, against a bar of 0.40 and 1.71 for predicting no change", "least_change_taken_as_resolved": "0.8 eV"}}, "failed": {"a barrier's change between two metals on one substrate": "an error of 0.44 eV, against a bar of 0.40 and 0.38 for predicting no change", "work of separation": "an error in a change of 1.04 J/m², against a bar of 0.45 and 0.54 for predicting no change"}}, "known_limit": "Against measurements of liquid metals on crystals with a gap, this method's works of separation did worse than predicting no change. They are those of ideal, clean faces, and can be many times the measured ones, above all on diamond, SiC and nitrides. Our DFT code often warns that a k-mesh, which is shifted off Γ, lacks the crystal's symmetry. For 107 bulk crystals with that warning, the HSE06 gaps were within 0.1 eV of VASP's. Its effect on the slabs is untested.", "warnings": ["Nothing tests how far the two crystals would react in time, or whether this interface could be grown. Other faces, endings or oxygen contents can give very different values."], "caution": "Some of these results are doubtful; see the notes after them.", "substrate": {"formula": "Ba2ZrS4", "space_group": "I4/mmm", "lattice_lengths_A": [4.958, 4.958, 15.764], "face": "(001)", "cells_in_the_ending": 1, "outer_planes_before_relaxing": "S, Ba at 0.3 Å, ZrS₂ at 2.6 Å", "on_the_relaxed_bare_face": "each element's outermost atom lies at a depth of 0.0 Å for S, 0.4 Å for Ba and 2.5 Å for Zr", "hse06_gap_eV": 1.36, "r2scan_rvv10_gap_without_spin_orbit_coupling_eV": 0.9, "spin_orbit_coupling_included": true, "bare_ionisation_energy_eV": 4.9, "bare_electron_affinity_eV": 3.54}, "film": {"formula": "Bi2Ir2O7", "space_group": "Fd-3m", "lattice_lengths_A": [10.308, 10.308, 10.308], "face": "(100)", "cells_in_the_ending": 1, "outer_planes_before_relaxing": "BiIr, O at 0.8 Å, O₅ at 1.3 Å, O at 1.7 Å (the cut goes through a plane of Bi₂Ir₂, and leaves it partly filled, with BiIr)", "on_the_relaxed_bare_face": "each element's outermost atom lies at a depth of 0.0 Å for Bi, 0.3 Å for Ir and 0.5 Å for O", "note": "The lattice lengths are the unstrained crystal's, and the bare levels the strained film's.", "bare_work_function_eV": 4.29}, "fit": "1 cell of Bi₂Ir₂O₇(100) on 2 of Ba₂ZrS₄(001), with [01-1] along [1-10], in 49.2 Å² and 97 atoms; the film is strained by −3.8% and −3.8% in the plane and +3.9% along its normal", "values": {"electron_barrier_eV": -0.08, "hole_barrier_eV": 1.44, "work_of_separation_J_per_m2": 1.0, "shortest_distance_across_A": 2.15, "interface_dipole_eV": 0.84}, "standard_errors": {"electron_barrier_eV": 0.2, "hole_barrier_eV": 0.2, "interface_dipole_eV": 0.2}, "definitions": {"electron_barrier_eV": "The substrate's conduction edge less the Fermi level.", "hole_barrier_eV": "The Fermi level less the substrate's valence edge.", "work_of_separation_J_per_m2": "The energy to part the interface into two relaxed slabs, with the film still strained.", "shortest_distance_across_A": "The shortest distance between an atom of the substrate and one of the film.", "interface_dipole_eV": "How far joining raises the film's levels against the substrate's, from where a common vacuum level puts them.", "standard_errors": "Rough allowances for tied endings, a field in a slab, charge in r²SCAN's bands or a semimetal's gap on the k-mesh. They aren't statistical, and leave out the method's own error."}, "search": ["the learned potential PET-MAD, with D3's dispersion, relaxed 32 placings, and has a work of separation of 1.21 J/m² for this one", "Ba₂ZrS₄ ends, before relaxing and in one cell of its face, in S, Ba at 0.3 Å, ZrS₂ at 2.6 Å", "Bi₂Ir₂O₇ ends, before relaxing and in one cell of its face, in BiIr, O at 0.8 Å, O₅ at 1.3 Å, O at 1.7 Å (the cut goes through a plane of Bi₂Ir₂, and leaves it partly filled, with BiIr)"], "other_endings": [], "bonding": "shortest distance across 2.15 Å (Ir–S, the film's atom first); contacts within 1.17 times their covalent radii and 0.7 Å of both atoms' shortest: Ir–S 2.0 per nm² at 2.15 Å, O–Ba 10.2 per nm² at 2.67–3.21 Å, Bi–S 2.0 per nm² at 2.75 Å", "structure": {"cell_A": [[4.958, 4.958, 0.0], [-4.958, 4.958, 0.0], [0.0, 0.0, 50.4]], "symbols": "S Ba Zr S S Ba S S Ba Zr S S Ba S S Ba Zr S S Ba S S Ba Zr S S Ba S S Ba Zr S S Ba S S Ba Zr S S Ba S Bi Ir O O O O O O O Bi Bi Ir Ir O O O O O O O Bi Bi Ir Ir O O O O O O O Bi Bi Ir Ir O O O O O O O Bi Bi Ir Ir O O O O O O O Bi Ir", "substrate_atoms": 42, "positions_from_the_learned_potential_A": [[4.95, 4.95, 7.23], [-2.47, 7.44, 7.66], [-4.96, 4.96, 9.76], [2.48, 4.96, 9.8], [0.01, 7.44, 9.8], [2.48, 2.48, 12.04], [0.0, 0.0, 12.38], [2.48, 2.48, 15.1], [0.0, 0.0, 15.45], [2.48, 2.48, 17.68], [-0.0, 7.44, 17.68], [2.48, 4.96, 17.68], [4.96, 4.96, 19.92], [2.48, 2.48, 20.26], [4.96, 4.96, 22.98], [2.48, 2.48, 23.33], [-0.05, 9.86, 25.42], [-2.5, 4.42, 25.96], [0.44, 2.38, 25.8], [-2.27, 6.65, 28.32], [4.38, 4.97, 28.16], [-0.01, 4.95, 7.23], [-2.47, 2.48, 7.66], [0.0, 4.96, 9.76], [-2.48, 4.96, 9.8], [0.01, 2.48, 9.8], [2.48, 7.44, 12.04], [0.0, 4.96, 12.38], [2.48, 7.44, 15.1], [0.0, 4.96, 15.45], [2.48, 7.44, 17.68], [-0.0, 2.48, 17.68], [-2.48, 4.96, 17.68], [-0.0, 4.96, 19.92], [-2.48, 2.48, 20.26], [-0.0, 4.96, 22.98], [-2.48, 2.48, 23.33], [0.01, 4.87, 25.53], [2.5, 5.21, 25.39], [-0.41, 7.39, 25.64], [2.31, 7.35, 28.87], [0.43, 5.23, 27.98], [-3.02, 3.82, 43.17], [2.5, 4.38, 42.92], [1.2, 3.07, 42.51], [-1.6, 5.23, 42.7], [-1.21, 8.3, 42.04], [-1.52, 2.52, 42.01], [-4.3, 5.32, 42.01], [1.46, 5.62, 42.04], [1.14, 7.97, 41.34], [-2.69, 6.55, 41.07], [-0.28, 4.14, 41.08], [2.29, 6.66, 40.59], [-0.17, 9.13, 40.59], [3.5, 5.37, 39.76], [1.01, 2.88, 39.69], [-3.91, 4.99, 39.32], [1.07, 5.84, 39.28], [-0.99, 7.91, 39.28], [-1.84, 2.92, 39.32], [-1.44, 5.4, 38.84], [2.24, 4.12, 38.14], [-0.15, 1.72, 38.09], [-2.66, 4.17, 38.01], [-0.21, 6.62, 38.01], [1.04, 7.87, 37.16], [3.52, 5.38, 36.72], [-1.44, 3.34, 36.7], [-1.44, 7.43, 36.71], [0.6, 5.39, 36.7], [-3.48, 5.39, 36.71], [1.04, 2.91, 36.25], [2.24, 6.64, 35.32], [-0.18, 9.09, 35.33], [-2.67, 6.62, 35.41], [-0.21, 4.16, 35.4], [-1.4, 5.43, 34.6], [1.03, 7.8, 33.66], [1.02, 4.95, 34.08], [-3.97, 5.81, 34.18], [-1.01, 2.91, 34.1], [-1.85, 7.89, 34.1], [3.46, 5.41, 33.68], [-2.6, 4.12, 32.3], [-0.27, 6.63, 32.45], [2.25, 4.13, 32.79], [-0.21, 1.64, 32.84], [1.12, 2.78, 32.07], [-1.65, 4.82, 30.23], [-1.49, 8.34, 31.41], [-1.36, 2.41, 31.45], [-4.43, 5.29, 31.63], [1.29, 5.23, 31.37], [0.93, 7.92, 30.97], [0.2, 3.76, 30.21], [-0.3, 9.3, 30.13]], "relaxed_positions_A": [[4.95, 4.95, 7.23], [-2.47, 7.44, 7.66], [-4.96, 4.96, 9.76], [2.48, 4.96, 9.8], [0.01, 7.44, 9.8], [2.48, 2.48, 12.04], [0.0, 0.0, 12.38], [2.48, 2.48, 15.1], [0.0, 0.0, 15.45], [2.48, 2.48, 17.68], [0.0, 7.44, 17.68], [2.48, 4.96, 17.68], [4.96, 4.96, 19.92], [2.48, 2.48, 20.26], [4.96, 4.96, 22.98], [2.48, 2.48, 23.33], [-0.04, 9.86, 25.46], [-2.5, 4.45, 25.87], [0.46, 2.4, 25.75], [-2.32, 6.55, 28.43], [4.54, 5.03, 28.18], [-0.01, 4.95, 7.23], [-2.47, 2.48, 7.66], [0.0, 4.96, 9.76], [-2.48, 4.96, 9.8], [0.01, 2.48, 9.8], [2.48, 7.44, 12.04], [0.0, 4.96, 12.38], [2.48, 7.44, 15.1], [0.0, 4.96, 15.45], [2.48, 7.44, 17.68], [0.0, 2.48, 17.68], [-2.48, 4.96, 17.68], [0.0, 4.96, 19.92], [-2.48, 2.48, 20.26], [0.0, 4.96, 22.98], [-2.48, 2.48, 23.33], [0.03, 4.88, 25.57], [2.5, 5.32, 25.51], [-0.43, 7.4, 25.68], [2.12, 7.33, 28.47], [0.28, 5.08, 28.03], [-3.21, 3.44, 43.09], [2.31, 4.0, 42.85], [1.01, 2.7, 42.43], [-1.79, 4.85, 42.62], [-1.4, 7.92, 41.96], [-1.71, 2.15, 41.93], [-4.5, 4.94, 41.93], [1.26, 5.25, 41.96], [0.95, 7.6, 41.26], [-2.88, 6.18, 40.99], [-0.47, 3.77, 41.0], [2.1, 6.29, 40.51], [-0.36, 8.75, 40.51], [3.31, 4.99, 39.68], [0.82, 2.5, 39.61], [-4.1, 4.61, 39.24], [0.88, 5.46, 39.2], [-1.18, 7.53, 39.2], [-2.03, 2.54, 39.24], [-1.63, 5.02, 38.76], [2.05, 3.74, 38.06], [-0.34, 1.34, 38.01], [-2.85, 3.79, 37.93], [-0.4, 6.24, 37.93], [0.85, 7.49, 37.08], [3.32, 5.01, 36.64], [-1.63, 2.97, 36.62], [-1.64, 7.06, 36.63], [0.41, 5.01, 36.62], [-3.67, 5.01, 36.63], [0.85, 2.53, 36.17], [2.03, 6.25, 35.23], [-0.37, 8.71, 35.24], [-2.86, 6.25, 35.33], [-0.41, 3.78, 35.33], [-1.61, 5.03, 34.5], [0.85, 7.4, 33.55], [0.86, 4.55, 34.05], [-4.16, 5.42, 34.12], [-1.2, 2.55, 34.02], [-2.02, 7.5, 34.02], [3.26, 5.03, 33.62], [-2.76, 3.73, 32.22], [-0.46, 6.29, 32.28], [2.05, 3.74, 32.73], [-0.42, 1.26, 32.79], [0.92, 2.38, 31.96], [-1.82, 4.53, 30.2], [-1.73, 7.97, 31.25], [-1.56, 2.08, 31.34], [-4.68, 4.81, 31.7], [1.07, 4.85, 31.34], [0.73, 7.58, 30.74], [-0.0, 3.37, 30.16], [-0.49, 9.01, 30.1]], "largest_force_eV_per_A": 0.084}, "notes_on_the_results": {"warnings": ["The Fermi level has reached r²SCAN's own conduction band, whose carriers hold it back, so the barriers are less sure. The edges are read just behind the relaxed atoms.", "A negative barrier's size isn't reliable, since the edges were corrected after the charge had settled, and the k-mesh misses the band's extremum. It means that there is little or no barrier, and that the other is about the gap."]}, "run_times": ["structure search with the learned potential PET-MAD and D3 (97 atoms): 306 s on 16 vCPUs (AMD EPYC).", "r²SCAN+rVV10 potentials and edges of a bulk crystal in our DFT code (7 atoms): 7 s on 16 vCPUs (AMD EPYC).", "HSE06 band edges of a bulk crystal in our DFT code (7 atoms): 10 s on 16 vCPUs (AMD EPYC).", "r²SCAN+rVV10 relaxation of a slab in our DFT code, 4 runs (42 to 97 atoms): 65 to 861 s each on 16 vCPUs (Intel Xeon).", "r²SCAN+rVV10 single point of a slab in our DFT code, 3 runs (42 to 97 atoms): 85 to 520 s each on 16 vCPUs (Intel Xeon)."]}